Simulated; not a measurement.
{"series": "Wet etching by HO₂⁻, keeping its O–O bond, with 3 further water molecules: Si(SiH₃)–SiH₃, with H or F on the centre", "what_changes": "the number of F groups on the centre", "about": "These values are gathered from the members' own records, and the series may have further members that aren't given here. A pair of members is compared in the methods that have both. The methods disagree on it if two put it in opposite orders, each by more than any stated margin, and it's otherwise too close to tell if one is within that margin. Signs are counted likewise. A percentage is null where the mean size is within the margin. Agreement between methods doesn't show that they're right.", "quantities": [{"quantity": "the free-energy barrier at 25 °C, in kJ/mol, as the largest rise from the separate reactants, their complex or an intermediate", "methods_and_checks": ["Each cluster is a free molecule, whose name gives the bond that breaks after a dash, or as atoms 1 and 2 of its SMILES, and one step's rate isn't a film's etch rate. The functionals' values are def2-TZVPD single points by PySCF 2.15.1, in SMD water unless another continuum is named, on B3LYP-D4's structures, which a learned potential proposed, and with B3LYP-D4's vibrations. Any CCSD(T) is Psi4 1.11's DLPNO, with MP2's correction to the basis limit and ωB97M-V's solvation. The separate reactants are the cluster alone, and the etchant with its waters, each at 1 mol/L but for water, which is pure. Every method's barrier is along the path whose top is the lowest found by ωB97M-V, though it may start from a minimum beside that path, and every method's highest free energy is on that same path, which needn't be the lowest by the other methods. These calculations missed their check against measurements. ωB97M-V's barriers are 13 kJ/mol (17%) off on average for molecules in water, and order 49 of 53 clearly different pairs rightly, but its differences are about as far off as the measured ones are large. Against films' etch rates it's 27 kJ/mol (30%) off for Si, Ge and their compounds, and 44 (54%) too low for metals' oxides. It orders only 24 of 35 clear pairs of films rightly, and wrongly makes nitride faster than silica in dilute HF, and Ge slower than Si in H₂O₂."], "members": [{"member": "SiH₂(SiH₃)–SiH₃", "note": "Associative. Its record lists a doubt.", "ωB97M-V": 75.6, "PBE0-D3(BJ)": 86.7, "r²SCAN-D4": 83.9, "LC-ωPBE-D3(BJ)": 99.6, "CCSD(T)": 86.9, "ωB97M-V in C-PCM": 66.9}, {"member": "Si(SiH₃)F₂–SiH₃", "note": "Associative. Its record lists a doubt.", "ωB97M-V": 60.8, "PBE0-D3(BJ)": 60.0, "r²SCAN-D4": 55.8, "LC-ωPBE-D3(BJ)": 69.1, "CCSD(T)": 65.6, "ωB97M-V in C-PCM": 64.6}], "agreement": {"margin": 4.0, "all methods": {"on_each_member's_sign": {"agree": 2, "disagree": 0}, "on_each_pair's_order": {"agree": 0, "disagree": 0, "too_close_to_tell": 1}}, "PBE0-D3(BJ) against ωB97M-V": {"on_each_member's_sign": {"agree": 2, "disagree": 0}, "on_each_pair's_order": {"agree": 1, "disagree": 0}, "mean_difference": 5.15, "mean_absolute_difference_as_percent_of_the_mean_size": 8.7, "mean_absolute_difference_in_changes_between_members_as_percent_of_their_mean_size": 80.4}, "r²SCAN-D4 against ωB97M-V": {"on_each_member's_sign": {"agree": 2, "disagree": 0}, "on_each_pair's_order": {"agree": 1, "disagree": 0}, "mean_difference": 1.65, "mean_absolute_difference_as_percent_of_the_mean_size": 9.8, "mean_absolute_difference_in_changes_between_members_as_percent_of_their_mean_size": 89.9}, "LC-ωPBE-D3(BJ) against ωB97M-V": {"on_each_member's_sign": {"agree": 2, "disagree": 0}, "on_each_pair's_order": {"agree": 1, "disagree": 0}, "mean_difference": 16.1, "mean_absolute_difference_as_percent_of_the_mean_size": 23.7, "mean_absolute_difference_in_changes_between_members_as_percent_of_their_mean_size": 106.1}, "CCSD(T) against ωB97M-V": {"on_each_member's_sign": {"agree": 2, "disagree": 0}, "on_each_pair's_order": {"agree": 1, "disagree": 0}, "mean_difference": 8.05, "mean_absolute_difference_as_percent_of_the_mean_size": 11.8, "mean_absolute_difference_in_changes_between_members_as_percent_of_their_mean_size": 43.9}, "ωB97M-V in C-PCM against ωB97M-V": {"on_each_member's_sign": {"agree": 2, "disagree": 0}, "on_each_pair's_order": {"agree": 0, "disagree": 0, "too_close_to_tell": 1}, "mean_difference": -2.45, "mean_absolute_difference_as_percent_of_the_mean_size": 9.2, "mean_absolute_difference_in_changes_between_members_as_percent_of_their_mean_size": 84.5}}}, {"quantity": "the path's highest free energy above the separate reactants at 25 °C, in kJ/mol", "methods_and_checks": ["Each cluster is a free molecule, whose name gives the bond that breaks after a dash, or as atoms 1 and 2 of its SMILES, and one step's rate isn't a film's etch rate. The functionals' values are def2-TZVPD single points by PySCF 2.15.1, in SMD water unless another continuum is named, on B3LYP-D4's structures, which a learned potential proposed, and with B3LYP-D4's vibrations. Any CCSD(T) is Psi4 1.11's DLPNO, with MP2's correction to the basis limit and ωB97M-V's solvation. The separate reactants are the cluster alone, and the etchant with its waters, each at 1 mol/L but for water, which is pure. Every method's barrier is along the path whose top is the lowest found by ωB97M-V, though it may start from a minimum beside that path, and every method's highest free energy is on that same path, which needn't be the lowest by the other methods. These calculations missed their check against measurements. ωB97M-V's barriers are 13 kJ/mol (17%) off on average for molecules in water, and order 49 of 53 clearly different pairs rightly, but its differences are about as far off as the measured ones are large. Against films' etch rates it's 27 kJ/mol (30%) off for Si, Ge and their compounds, and 44 (54%) too low for metals' oxides. It orders only 24 of 35 clear pairs of films rightly, and wrongly makes nitride faster than silica in dilute HF, and Ge slower than Si in H₂O₂."], "members": [{"member": "SiH₂(SiH₃)–SiH₃", "ωB97M-V": 75.6, "PBE0-D3(BJ)": 86.7, "r²SCAN-D4": 83.9, "LC-ωPBE-D3(BJ)": 99.6, "CCSD(T)": 86.9, "ωB97M-V in C-PCM": 66.9}, {"member": "Si(SiH₃)F₂–SiH₃", "ωB97M-V": 31.7, "PBE0-D3(BJ)": 38.8, "r²SCAN-D4": 30.9, "LC-ωPBE-D3(BJ)": 42.0, "CCSD(T)": 39.4, "ωB97M-V in C-PCM": 34.7}], "agreement": {"margin": 4.0, "all methods": {"on_each_member's_sign": {"agree": 2, "disagree": 0}, "on_each_pair's_order": {"agree": 1, "disagree": 0}}, "PBE0-D3(BJ) against ωB97M-V": {"on_each_member's_sign": {"agree": 2, "disagree": 0}, "on_each_pair's_order": {"agree": 1, "disagree": 0}, "mean_difference": 9.1, "mean_absolute_difference_as_percent_of_the_mean_size": 17.0, "mean_absolute_difference_in_changes_between_members_as_percent_of_their_mean_size": 9.1}, "r²SCAN-D4 against ωB97M-V": {"on_each_member's_sign": {"agree": 2, "disagree": 0}, "on_each_pair's_order": {"agree": 1, "disagree": 0}, "mean_difference": 3.75, "mean_absolute_difference_as_percent_of_the_mean_size": 8.5, "mean_absolute_difference_in_changes_between_members_as_percent_of_their_mean_size": 20.7}, "LC-ωPBE-D3(BJ) against ωB97M-V": {"on_each_member's_sign": {"agree": 2, "disagree": 0}, "on_each_pair's_order": {"agree": 1, "disagree": 0}, "mean_difference": 17.1, "mean_absolute_difference_as_percent_of_the_mean_size": 32.0, "mean_absolute_difference_in_changes_between_members_as_percent_of_their_mean_size": 31.2}, "CCSD(T) against ωB97M-V": {"on_each_member's_sign": {"agree": 2, "disagree": 0}, "on_each_pair's_order": {"agree": 1, "disagree": 0}, "mean_difference": 9.5, "mean_absolute_difference_as_percent_of_the_mean_size": 17.7, "mean_absolute_difference_in_changes_between_members_as_percent_of_their_mean_size": 8.2}, "ωB97M-V in C-PCM against ωB97M-V": {"on_each_member's_sign": {"agree": 2, "disagree": 0}, "on_each_pair's_order": {"agree": 1, "disagree": 0}, "mean_difference": -2.85, "mean_absolute_difference_as_percent_of_the_mean_size": 10.9, "mean_absolute_difference_in_changes_between_members_as_percent_of_their_mean_size": 26.7}}}]}